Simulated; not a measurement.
{"series": "Paramagnetic pairs with Al on a site of Hf in Hf₀.₅Zr₀.₅O₂ in hafnia's polar orthorhombic form, with Hf and Zr in alternate (001) planes, at the charge -1", "what_changes": "its partner (a small v is a vacancy)", "about": "These values are gathered from the members' own records, and the series may have further members that aren't given here. A pair of members is compared in the methods that have both. The methods disagree on it if two put it in opposite orders, each by more than any stated margin, and it's otherwise too close to tell if one is within that margin. Signs are counted likewise. A percentage is null where the mean size is within the margin. Agreement between methods doesn't show that they're right.", "quantities": [{"quantity": "the principal hyperfine coupling of ¹⁷⁷Hf, for the shell and along the axis where it's largest in HSE06, in MHz", "methods_and_checks": ["These are calculated by DFT in VASP, in HSE06, a dielectric-dependent PBE0, r²SCAN and PBEsol, all at HSE06's static structure, with no spin–orbit coupling. Even in the hybrids, a small isotropic part can be off by tens of per cent or more for that reason, as each record's tests on radicals show. Each cell has one k-point. For the same spin density a coupling goes as 1/S. Against measured couplings, HSE06's median error in size was 7% for nuclei other than transition-metal guests' own, which passed our check, and 39% for those, which missed it: d³ and d⁵ ions were too small, and the d⁷ and d⁸ ions of Co, Ni and Cu too large."], "members": [{"member": "Al_Hf, S = 1/2", "note": "a small coupling of Zr is rough; never the lowest charge", "HSE06": -7.46, "DD-PBE0": -7.57, "r²SCAN": -9.17, "PBEsol": -9.04}, {"member": "Al_Zr, S = 1/2", "note": "a small coupling of Zr is rough; never the lowest charge", "HSE06": -11.7, "DD-PBE0": -11.5, "r²SCAN": -12.2, "PBEsol": -10.9}, {"member": "F_O, S = 1/2", "note": "on site 2 of O's 4 kinds (2 Hf and 1 Zr at a mean 2.11 Å in the crystal); a small coupling of Zr is rough; the PAW file's error in its metal's a is large", "HSE06": -12.9, "DD-PBE0": -12.3, "r²SCAN": -16.9}, {"member": "Ga_Hf, S = 1/2", "note": "a small coupling of Zr is rough; never the lowest charge", "HSE06": -7.84, "DD-PBE0": -7.93, "r²SCAN": -9.59, "PBEsol": -9.51}, {"member": "H_i, S = 1/2", "note": "a small coupling of Zr is rough; the PAW file's error in its metal's a is large; never the lowest charge", "HSE06": -16.0, "DD-PBE0": -15.3, "r²SCAN": -19.2, "PBEsol": -8.38}, {"member": "La_Hf, S = 1/2", "note": "a small coupling of Zr is rough; never the lowest charge", "HSE06": -11.3, "DD-PBE0": -11.2, "r²SCAN": -13.0, "PBEsol": -11.8}, {"member": "La_Zr, S = 1/2", "note": "a small coupling of Zr is rough; never the lowest charge", "HSE06": -6.94, "DD-PBE0": -6.75, "r²SCAN": -8.62, "PBEsol": -7.57}, {"member": "N_O, S = 1/2", "note": "on site 2 of O's 4 kinds (2 Hf and 1 Zr at a mean 2.11 Å in the crystal); a small coupling of Zr is rough; never the lowest charge", "HSE06": -21.8, "DD-PBE0": -20.9, "r²SCAN": -23.4, "PBEsol": -17.9}, {"member": "Sc_Hf, S = 1/2", "note": "a small coupling of Zr is rough; never the lowest charge", "HSE06": -6.59, "DD-PBE0": -6.82, "r²SCAN": -8.33, "PBEsol": -8.61}, {"member": "Ta_Hf, S = 1/2", "note": "a small coupling of Zr is rough; the PAW file's error in its metal's a is large", "HSE06": 3.13, "DD-PBE0": 3.2, "r²SCAN": 3.0, "PBEsol": 3.61}, {"member": "W_Hf, S = 1", "note": "a small coupling of Zr is rough; the PAW file's error in its metal's a is large", "HSE06": 4.26, "DD-PBE0": 4.32, "r²SCAN": 3.94, "PBEsol": 4.39}, {"member": "Y_Hf, S = 1/2", "note": "a small coupling of Zr is rough; never the lowest charge", "HSE06": -8.46, "DD-PBE0": -8.63, "r²SCAN": -10.3, "PBEsol": -9.99}, {"member": "Y_Zr, S = 1/2", "note": "a small coupling of Zr is rough; never the lowest charge", "HSE06": -12.9, "DD-PBE0": -12.6, "r²SCAN": -13.2, "PBEsol": -11.7}]}, {"quantity": "the principal hyperfine coupling of ¹⁷O, for the shell and along the axis where it's largest in HSE06, in MHz", "methods_and_checks": ["These are calculated by DFT in VASP, in HSE06, a dielectric-dependent PBE0, r²SCAN and PBEsol, all at HSE06's static structure, with no spin–orbit coupling. Even in the hybrids, a small isotropic part can be off by tens of per cent or more for that reason, as each record's tests on radicals show. Each cell has one k-point. For the same spin density a coupling goes as 1/S. Against measured couplings, HSE06's median error in size was 7% for nuclei other than transition-metal guests' own, which passed our check, and 39% for those, which missed it: d³ and d⁵ ions were too small, and the d⁷ and d⁸ ions of Co, Ni and Cu too large."], "members": [{"member": "Al_Hf, S = 1/2", "note": "a small coupling of Zr is rough; never the lowest charge", "HSE06": -274.0, "DD-PBE0": -265.0, "r²SCAN": -302.0, "PBEsol": -211.0}, {"member": "Al_Zr, S = 1/2", "note": "a small coupling of Zr is rough; never the lowest charge", "HSE06": -299.0, "DD-PBE0": -289.0, "r²SCAN": -325.0, "PBEsol": -213.0}, {"member": "F_O, S = 1/2", "note": "on site 2 of O's 4 kinds (2 Hf and 1 Zr at a mean 2.11 Å in the crystal); a small coupling of Zr is rough; the PAW file's error in its metal's a is large", "HSE06": -28.1, "DD-PBE0": -28.0, "r²SCAN": -29.5, "PBEsol": -23.0}, {"member": "Ga_Hf, S = 1/2", "note": "a small coupling of Zr is rough; never the lowest charge", "HSE06": -274.0, "DD-PBE0": -264.0, "r²SCAN": -303.0, "PBEsol": -213.0}, {"member": "H_i, S = 1/2", "note": "a small coupling of Zr is rough; the PAW file's error in its metal's a is large; never the lowest charge", "HSE06": -26.5, "DD-PBE0": -26.4, "r²SCAN": -27.4, "PBEsol": -21.1}, {"member": "La_Hf, S = 1/2", "note": "a small coupling of Zr is rough; never the lowest charge", "HSE06": -253.0, "DD-PBE0": -243.0, "r²SCAN": -272.0, "PBEsol": -197.0}, {"member": "La_Zr, S = 1/2", "note": "a small coupling of Zr is rough; never the lowest charge", "HSE06": -228.0, "DD-PBE0": -221.0, "r²SCAN": -240.0, "PBEsol": -182.0}, {"member": "N_O, S = 1/2", "note": "on site 2 of O's 4 kinds (2 Hf and 1 Zr at a mean 2.11 Å in the crystal); a small coupling of Zr is rough; never the lowest charge", "HSE06": -29.6, "DD-PBE0": -29.7, "r²SCAN": -33.9, "PBEsol": -31.4}, {"member": "Sc_Hf, S = 1/2", "note": "a small coupling of Zr is rough; never the lowest charge", "HSE06": -283.0, "DD-PBE0": -273.0, "r²SCAN": -310.0, "PBEsol": -212.0}, {"member": "Ta_Hf, S = 1/2", "note": "a small coupling of Zr is rough; the PAW file's error in its metal's a is large", "HSE06": -8.64, "DD-PBE0": -8.61, "r²SCAN": -11.9, "PBEsol": -6.82}, {"member": "W_Hf, S = 1", "note": "a small coupling of Zr is rough; the PAW file's error in its metal's a is large", "HSE06": 7.29, "DD-PBE0": 7.11, "r²SCAN": 2.15, "PBEsol": 7.4}, {"member": "Y_Hf, S = 1/2", "note": "a small coupling of Zr is rough; never the lowest charge", "HSE06": -271.0, "DD-PBE0": -261.0, "r²SCAN": -293.0, "PBEsol": -203.0}, {"member": "Y_Zr, S = 1/2", "note": "a small coupling of Zr is rough; never the lowest charge", "HSE06": -294.0, "DD-PBE0": -283.0, "r²SCAN": -318.0, "PBEsol": -211.0}], "agreement": {"margin": 1.0, "all methods": {"on_each_member's_sign": {"agree": 13, "disagree": 0}, "on_each_pair's_order": {"agree": 70, "disagree": 1, "too_close_to_tell": 7}}, "DD-PBE0 against HSE06": {"on_each_member's_sign": {"agree": 13, "disagree": 0}, "on_each_pair's_order": {"agree": 77, "disagree": 0, "too_close_to_tell": 1}, "mean_difference": 5.92, "mean_absolute_difference_as_percent_of_the_mean_size": 3.4, "mean_absolute_difference_in_changes_between_members_as_percent_of_their_mean_size": 3.8}, "r²SCAN against HSE06": {"on_each_member's_sign": {"agree": 13, "disagree": 0}, "on_each_pair's_order": {"agree": 77, "disagree": 0, "too_close_to_tell": 1}, "mean_difference": -15.5, "mean_absolute_difference_as_percent_of_the_mean_size": 8.9, "mean_absolute_difference_in_changes_between_members_as_percent_of_their_mean_size": 9.2}, "PBEsol against HSE06": {"on_each_member's_sign": {"agree": 13, "disagree": 0}, "on_each_pair's_order": {"agree": 70, "disagree": 1, "too_close_to_tell": 7}, "mean_difference": 41.9, "mean_absolute_difference_as_percent_of_the_mean_size": 24.1, "mean_absolute_difference_in_changes_between_members_as_percent_of_their_mean_size": 27.6}}}, {"quantity": "the principal hyperfine coupling of ⁹¹Zr, for the shell and along the axis where it's largest in HSE06, in MHz", "methods_and_checks": ["These are calculated by DFT in VASP, in HSE06, a dielectric-dependent PBE0, r²SCAN and PBEsol, all at HSE06's static structure, with no spin–orbit coupling. Even in the hybrids, a small isotropic part can be off by tens of per cent or more for that reason, as each record's tests on radicals show. Each cell has one k-point. For the same spin density a coupling goes as 1/S. Against measured couplings, HSE06's median error in size was 7% for nuclei other than transition-metal guests' own, which passed our check, and 39% for those, which missed it: d³ and d⁵ ions were too small, and the d⁷ and d⁸ ions of Co, Ni and Cu too large."], "members": [{"member": "Al_Hf, S = 1/2", "note": "a small coupling of Zr is rough; never the lowest charge", "HSE06": 6.65, "DD-PBE0": 6.01, "r²SCAN": 5.91, "PBEsol": 4.49}, {"member": "Al_Zr, S = 1/2", "note": "a small coupling of Zr is rough; never the lowest charge", "HSE06": 6.1, "DD-PBE0": 6.3, "r²SCAN": 5.48, "PBEsol": 4.65}, {"member": "F_O, S = 1/2", "note": "on site 2 of O's 4 kinds (2 Hf and 1 Zr at a mean 2.11 Å in the crystal); a small coupling of Zr is rough; the PAW file's error in its metal's a is large", "HSE06": 68.5, "DD-PBE0": 72.5, "r²SCAN": 51.6, "PBEsol": 37.1}, {"member": "Ga_Hf, S = 1/2", "note": "a small coupling of Zr is rough; never the lowest charge", "HSE06": 7.28, "DD-PBE0": 7.07, "r²SCAN": 6.54, "PBEsol": 5.26}, {"member": "H_i, S = 1/2", "note": "a small coupling of Zr is rough; the PAW file's error in its metal's a is large; never the lowest charge", "HSE06": 98.5, "DD-PBE0": 104.0, "r²SCAN": 75.6, "PBEsol": 57.9}, {"member": "La_Hf, S = 1/2", "note": "a small coupling of Zr is rough; never the lowest charge", "HSE06": 6.86, "DD-PBE0": 6.39, "r²SCAN": 6.35, "PBEsol": 5.68}, {"member": "La_Zr, S = 1/2", "note": "a small coupling of Zr is rough; never the lowest charge", "HSE06": 14.8, "DD-PBE0": 12.9, "r²SCAN": 12.0, "PBEsol": 9.82}, {"member": "N_O, S = 1/2", "note": "on site 2 of O's 4 kinds (2 Hf and 1 Zr at a mean 2.11 Å in the crystal); a small coupling of Zr is rough; never the lowest charge", "HSE06": 10.2, "DD-PBE0": 10.2, "r²SCAN": 10.8, "PBEsol": 7.21}, {"member": "Sc_Hf, S = 1/2", "note": "a small coupling of Zr is rough; never the lowest charge", "HSE06": 5.78, "DD-PBE0": 4.74, "r²SCAN": 4.66, "PBEsol": 3.99}, {"member": "Ta_Hf, S = 1/2", "note": "a small coupling of Zr is rough; the PAW file's error in its metal's a is large", "HSE06": -8.01, "DD-PBE0": -7.36, "r²SCAN": -6.33, "PBEsol": -7.3}, {"member": "W_Hf, S = 1", "note": "a small coupling of Zr is rough; the PAW file's error in its metal's a is large", "HSE06": -7.59, "DD-PBE0": -7.62, "r²SCAN": -6.55, "PBEsol": -7.48}, {"member": "Y_Hf, S = 1/2", "note": "a small coupling of Zr is rough; never the lowest charge", "HSE06": 5.9, "DD-PBE0": 5.19, "r²SCAN": 5.0, "PBEsol": 4.63}, {"member": "Y_Zr, S = 1/2", "note": "a small coupling of Zr is rough; never the lowest charge", "HSE06": 1.73, "DD-PBE0": 1.66, "r²SCAN": 1.66, "PBEsol": 1.78}], "agreement": {"margin": 1.0, "all methods": {"on_each_member's_sign": {"agree": 13, "disagree": 0}, "on_each_pair's_order": {"agree": 64, "disagree": 0, "too_close_to_tell": 14}}, "DD-PBE0 against HSE06": {"on_each_member's_sign": {"agree": 13, "disagree": 0}, "on_each_pair's_order": {"agree": 65, "disagree": 0, "too_close_to_tell": 13}, "mean_difference": 0.406, "mean_absolute_difference_as_percent_of_the_mean_size": 6.2, "mean_absolute_difference_in_changes_between_members_as_percent_of_their_mean_size": 7.2}, "r²SCAN against HSE06": {"on_each_member's_sign": {"agree": 13, "disagree": 0}, "on_each_pair's_order": {"agree": 66, "disagree": 0, "too_close_to_tell": 12}, "mean_difference": -3.38, "mean_absolute_difference_as_percent_of_the_mean_size": 20.4, "mean_absolute_difference_in_changes_between_members_as_percent_of_their_mean_size": 23.4}, "PBEsol against HSE06": {"on_each_member's_sign": {"agree": 13, "disagree": 0}, "on_each_pair's_order": {"agree": 64, "disagree": 0, "too_close_to_tell": 14}, "mean_difference": -6.84, "mean_absolute_difference_as_percent_of_the_mean_size": 36.6, "mean_absolute_difference_in_changes_between_members_as_percent_of_their_mean_size": 39.8}}}]}